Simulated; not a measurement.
{"formula": "Pd7S4", "space_group": "P2_12_12", "property": "plasma frequency and Fermi velocity", "method": {"name": "r²SCAN", "program": "The DFT code and BoltzTraP2 26.3.1", "known_error": "In our tests on 28 metals, its plasma frequencies missed the measured ones by 13% in the median and were mostly too high, most of all in the magnets Fe and FeSn, at 1.7 and 2.6 times the measured."}, "notes": ["BoltzTraP2 interpolated the bands from 700 irreducible k-points. The sums over the Fermi surface are at 300 K, without spin–orbit coupling. The plasma frequency is Drude's, unscreened. All electrons are taken to have one mean free path λ, which isn't calculated. Correlations that make electrons heavier are left out."], "values": {"plasma_frequency_eV": 2.3, "rms_fermi_velocity_1e5_m_per_s": 2.74, "resistivity_times_mean_free_path_1e-16_ohm_m2": 27.8, "lowest_plasma_frequency_eV": 1.84, "highest_plasma_frequency_eV": 2.87, "resistivity_times_mean_free_path_along_best_axis_1e-16_ohm_m2": 19.3, "resistivity_times_mean_free_path_along_worst_axis_1e-16_ohm_m2": 37.0}, "structure": {"cell": {"a": 6.965, "b": 10.593, "c": 4.808}, "sites": [["Pd", "2a", 0, 0, 0.1749], ["Pd", "4c", 0.0808, 0.2209, 0.4985], ["Pd", "4c", 0.1235, 0.6312, 0.8406], ["Pd", "4c", 0.1909, 0.4124, 0.1582], ["S", "2a", 0, 0, 0.6735], ["S", "2b", 0, 0.5, 0.5025], ["S", "4c", 0.1788, 0.7773, 0.1832]], "relaxed_in": "r²SCAN", "starting_structure": "a guess, made by putting other elements into another crystal's structure, and relaxing or resizing it with learned potentials"}, "ground_state": {"method": "r²SCAN", "program": "dft", "energy_above_hull_meV_per_atom": 27, "magnetic_order": "none"}, "notes_on_the_results": {"notes": ["The plasma frequency is 2.87 eV along c, 2.04 along b and 1.84 along a, with a root mean square of 2.30. On their own k-mesh, these sums have 0.43 states per eV and atom at the Fermi level.", "The resistivity times λ is 19.3 × 10⁻¹⁶ Ω m² along c, 34.4 along b and 37.0 along a, with a harmonic mean of 27.8."]}, "run_times": {"this_property": ["r²SCAN single point with band energies, 8 runs (22 atoms, 126 k-points): from 25 s (bands at 48 k-points) to 1.9 min (bands at 320 k-points) on 16 vCPUs (AMD EPYC), summing to 12 min.", "BoltzTraP2, band interpolation and Boltzmann transport, 4 runs (22 atoms, 10 bands): from 2 s (48 irreducible k-points) to 6 s (700 irreducible k-points) on 4 vCPUs (AMD EPYC), summing to 15 s.", "Together these used 3.1 vCPU-hours."]}}